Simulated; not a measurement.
{"formula": "Cs3PoF8", "space_group": "I-42m", "property": "band gap", "method": {"name": "HSE06, without phonons or spin–orbit coupling", "program": "dft", "known_error": "We have no test on such magnets, and in our tests on 44 magnetic insulators of 3d metals HSE06 missed the measured gap by 0.7 eV on average."}, "notes": ["The least direct gap is taken within one spin.", "Spin–orbit coupling, which is left out, may narrow or close this gap.", "In our tests on 27 insulators with polonium, it took 0.7 eV off the gap in the median, and up to 1.5.", "HSE06 with spin–orbit coupling isn't set up here for magnets.", "Coordinates of k are in the reciprocal axes of the conventional cell.", "The remaining notes are on the crystal's structure and ground state.", "Nearly all the compounds of Po from which the hull is built are copies of like elements' compounds, so a missing competing phase is likelier than usual.", "Without a U, r²SCAN can turn an insulating oxide or halide with moments into a metal.", "r²SCAN can give a metal moments that are too large, or that the real one lacks, and can choose the wrong order."], "caution": "The crystal's structure or ground state is in some doubt; see the notes after the results.", "structure": {"cell": {"a": 7.265, "c": 9.377}, "sites": [["Cs", "2a", 0, 0, 0], ["Cs", "4d", 0, 0.5, 0.25], ["Po", "2b", 0, 0, 0.5], ["F", "8i", 0.123, 0.123, 0.3119], ["F", "8i", 0.2009, 0.2009, 0.5648]], "relaxed_in": "r²SCAN", "starting_structure": "a guess, made by putting other elements into another crystal's structure, with its cell estimated from like compounds, by learned potentials and a fit to DFT's volumes"}, "values": {"band_gap_eV": 0.85, "gap_type": "between opposite spins", "valence_top_at": "zone-boundary point k = (0, 0, 1)", "conduction_bottom_at": "Γ", "least_direct_gap_eV": 2.41, "least_direct_gap_at": "Γ", "band_gap_with_spin_orbit_eV": null, "sizes_of_the_largest_moments_within_atomic_spheres_μB": {"Po": 0.14, "F": 0.1}}, "ground_state": {"method": "r²SCAN", "program": "dft", "energy_above_hull_meV_per_atom": 0, "band_gap_eV": 0.0, "band_gap_with_spin_orbit_eV": 0.0, "magnetic_order": "ferromagnetic", "kind_of_order_is_decided_in_this_method": false}, "notes_on_the_results": {"notes": ["The valence top is in the majority spin, and the conduction bottom in the other.", "The structure was relaxed as a metal's, since r²SCAN leaves it no gap.", "The remaining notes are on the crystal's structure and ground state.", "The magnetic order is undecided, since a rougher run with opposed spins, which are slight within the atomic spheres, ended near or below parallel spins and wasn't followed up."]}, "run_times": {"this_property": ["HSE06 single point with band energies, 2 runs (12 atoms, 75 k-points, spin-polarised): 1.8 min (bands at 3 k-points) and 2.7 min (bands at 4 k-points) on 16 vCPUs (Intel Xeon)."]}}